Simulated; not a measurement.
{"property": "nucleation of a metal on a surface: a small cluster, flat against heaped", "metal": "Cu", "atoms": 3, "substrate": "TiN(111), with a full layer of NH in the places of the next N", "series": ["Cu clusters on TiN(111), with a full layer of NH in the places of the next N, by the number of atoms", "Clusters of 3 atoms on TiN(111), with a full layer of NH in the places of the next N, by the metal", "Clusters of 3 Cu atoms, by the substrate"], "slab": "The slab was cut from the bulk crystal, with 7 atomic layers, of which 4 are Ti. The lowest 3 are held at the bulk's places. A held layer of O covers its back. Its cell has 120 atoms. The full, ordered layer is an idealised ending.", "method": "Plane-wave PAW DFT, with a dipole correction, a 3×3 k-mesh and 0.15 eV of Gaussian smearing, from which the energies are extrapolated to none. r²SCAN+rVV10 (cutoff 570 eV) chose the structures. RPBE (510 eV) and PBEsol (510 eV) relaxed those again wherever they give a value, with no wider search. All are on r²SCAN+rVV10's lattice. In the DFT code each final energy had a search for lower electronic states with collinear spins, which doesn't try every magnetic order. There is no spin–orbit, zero-point or thermal term, and no vibrations were calculated. The free atom is in each method's lowest state, which needn't be the real atom's.", "search": "The learned potentials PET-MAD-S v1.6.0 and PET-OMat-S v1.0.0 (with D3) and a third one relaxed 434 random, grown and altered starts, some of them as deep as the lone adatom, and any that split or came within 4.3 Å of its periodic image was dropped. r²SCAN+rVV10 at 450 eV on a 2×2 k-mesh shifted off Γ began to relax 31 of their low structures, and went on with 12, of which 7 had the full settings. A potential also chose some of the relaxations' steps, but every structure here ends on DFT's own forces (at most 0.06 eV/Å, or 0.08 in the other relaxed methods).", "definitions": "A cluster is heaped if an atom sits on top of others, or stands over 1.2 Å above one and clearly further from the slab, so an upright one counts. Any other is called flat, and can be tilted, puckered or even three-dimensional. Either may be a saddle. One under which a bond of the slab has parted counts apart, as reacted. Reactions, alloying and defects weren't searched for. But for their difference, the energies are of the lower of flat and heaped, and a positive binding is a gain.", "known_errors": "This method missed our own marks against measurements. In r²SCAN+rVV10, dimers' binding on metals had a median error of 47% (0.09 eV; always guessing the measured median gives 34%), too strong in 6 of 14, with the right sign in 10 of 11 changes over 0.1 eV. Lone atoms' binding, nearly all on metals, had a median error of 26% (0.53 eV; always guessing the measured median gives 15%), too strong in 21 of 26, with the right sign in 48 of 62 changes over 0.1 eV. Whether the flat cluster of six is the lower gave the observed wetting in 50 of 59 pairs, and wrongly said 'wets' in 9 and 'does not wet' in 0, while guessing that metals alone are wetted gets 50. No nitride, silica or passivated face was among these. A search of twice the effort from another seed, on 25 random pairs of this sort, ended over 0.1 eV lower for 8 of 129 structures and as much higher for 1 (by at most 1.2 eV, or 11% of that one's binding against free atoms). It found 6 forms that the first hadn't, and missed 3. With a denser mesh (and a metal one layer thicker) or a wider sheet, the binding per atom of 12 clusters of four against free atoms moved by at most 0.09 eV (2%). Heaped less flat moved by at most 0.11 eV (10% of its mean size), but for one case whose new search missed the lowest heap, by 2.0 eV.", "doubts": ["Some of these results are doubtful; see the notes after them."], "energies_eV": {"heaped less flat, for the whole cluster (positive if flat is lower)": {"r²SCAN+rVV10": -0.91, "PBEsol": -0.41}, "binding per atom, against lone adatoms": {"r²SCAN+rVV10": 0.34, "PBEsol": 0.13}, "binding of the last atom, against a lone adatom": {"r²SCAN+rVV10": 0.93, "PBEsol": 0.33}, "energy per atom over the bulk metal": {"r²SCAN+rVV10": 1.71, "PBEsol": 1.58}, "binding per atom, against free atoms": {"r²SCAN+rVV10": 2.42, "PBEsol": 2.5}}, "agreement_on_the_sign": {"heaped less flat, for the whole cluster (positive if flat is lower)": "all 2 methods agree", "binding per atom, against lone adatoms": "all 2 methods agree"}, "structures_in_r²SCAN+rVV10": {"surface_cell_ang": [[10.35, 0.0], [-5.17, 8.96]], "flat": {"shape": "planar", "raised_atoms": 0, "distances_between_neighbours_ang": [2.51, 2.51, 2.51], "each_atom's_nearest_in_the_slab_ang": ["N 1.92, N 1.92, N 2.18", "N 1.92, N 1.92, N 2.18", "N 1.92, N 1.92, N 2.18"], "heights_over_the_clean_slab's_highest_atom_but_H_ang": [0.88, 0.88, 0.88], "largest_move_of_a_slab_atom_but_H_ang": 0.51, "bader_charge_e": 1.46, "atoms'_Hirshfeld_moments_muB": [0.0, 0.0, 0.0], "moment_of_the_cell_muB": 0.0, "work_function_eV": 2.46, "binding_within_the_cluster_lifted_off_and_frozen_eV": 3.62, "binding_of_that_frozen_cluster_to_the_slab_eV": 2.74, "distance_to_its_periodic_image_ang": 8.3, "atoms_from_its_middle_ang": ["Cu 0.72 -1.25 0.00", "Cu -1.45 0.00 0.00", "Cu 0.72 1.25 0.00"], "nearest_slab_atoms_ang": ["N -1.04 1.81 -0.51", "N 2.08 0.00 -0.51", "N -1.04 -1.80 -0.51", "N -3.47 0.00 -0.81", "N 1.74 -3.00 -0.81", "N 1.74 3.01 -0.81", "H -3.83 0.00 0.14", "H 1.91 3.32 0.14", "H 1.91 -3.32 0.14", "H -1.43 -2.48 0.14", "H -1.43 2.48 0.14", "H 2.87 0.00 0.14", "Ti 0.00 0.00 -2.13", "Ti -2.62 1.53 -1.94", "Ti 2.64 -1.50 -1.94", "Ti -2.62 -1.53 -1.94", "Ti -0.01 -3.03 -1.94", "Ti -0.01 3.04 -1.94", "Ti 2.64 1.51 -1.94", "N -1.71 0.00 -3.14", "N 0.86 -1.48 -3.14", "N 0.86 1.48 -3.14"]}, "heaped": {"shape": "planar", "raised_atoms": 1, "distances_between_neighbours_ang": [2.29, 2.32, 2.37], "each_atom's_nearest_in_the_slab_ang": ["N 1.98, N 2.14, N 2.14, H 2.25", "N 1.93, H 2.16", "H 3.14, H 3.15"], "heights_over_the_clean_slab's_highest_atom_but_H_ang": [1.18, 1.59, 3.34], "largest_move_of_a_slab_atom_but_H_ang": 0.15, "bader_charge_e": 0.57, "atoms'_Hirshfeld_moments_muB": [0.0, 0.0, 0.0], "moment_of_the_cell_muB": 0.0, "work_function_eV": 3.16, "binding_within_the_cluster_lifted_off_and_frozen_eV": 3.95, "binding_of_that_frozen_cluster_to_the_slab_eV": 3.32, "distance_to_its_periodic_image_ang": 8.0, "atoms_from_its_middle_ang": ["Cu -1.06 0.00 -0.86", "Cu 1.27 0.00 -0.44", "Cu -0.21 0.00 1.30"], "nearest_slab_atoms_ang": ["N 2.53 0.00 -1.91", "N -2.72 0.00 -1.95", "N -0.11 1.53 -2.00", "N -0.11 -1.54 -2.00", "H 3.29 -0.01 -1.21", "H -3.30 -0.01 -1.11", "H 0.03 2.01 -1.11", "H 0.03 -2.01 -1.10", "Ti 0.78 0.00 -3.08", "Ti -1.84 1.50 -3.09", "Ti -1.84 -1.51 -3.09", "H 2.48 2.97 -1.03", "H 2.48 -2.98 -1.03"]}}, "lone_adatom": {"binding_against_the_free_atom_eV": {"r²SCAN+rVV10": 2.08, "RPBE": 1.03, "PBEsol": 2.36}, "in_r²SCAN+rVV10": {"each_atom's_nearest_in_the_slab_ang": ["N 1.94, N 1.94, N 1.94"], "heights_over_the_clean_slab's_highest_atom_but_H_ang": [0.87], "largest_move_of_a_slab_atom_but_H_ang": 0.11, "bader_charge_e": 0.58, "atoms'_Hirshfeld_moments_muB": [0.0], "moment_of_the_cell_muB": 0.0, "work_function_eV": 2.42}}, "free_atom's_unpaired_electrons": {"r²SCAN+rVV10": 1.0, "RPBE": 1.0, "PBEsol": 1.0}, "bulk_metal_cohesive_energy_eV": {"r²SCAN+rVV10": 4.14, "RPBE": 3.04, "PBEsol": 4.08}, "clean_slab_in_r²SCAN+rVV10": {"work_function_eV": 2.51}, "other_runs": "Those of the lone adatom, the clean slab and the other references are in this pair's record of two atoms, and each smaller cluster's in its own.", "notes_on_the_results": {"doubts": ["The lone adatom is only metastable. A separate search found one that stretches or opens a bond of the surface, and is more strongly bound by 0.40 eV in r²SCAN+rVV10 (16% of its binding) and 0.56 eV in RPBE (35% of its binding).", "No energy in RPBE is given that would use r²SCAN+rVV10's flat cluster of 3. "]}, "run_times": ["relaxations with a learned potential, and not DFT, 4 runs (123 atoms): 1 to 18 s each on one shared H100.", "search for a cluster's structures on the learned potential PET-MAD-S v1.6.0 (123 atoms): 544 s on 8 vCPUs (AMD EPYC).", "search for a cluster's structures on the learned potential PET-OMat-S v1.0.0 (123 atoms): 428 s on 8 vCPUs (Intel Xeon).", "r²SCAN+rVV10 points of a first look at a cluster, in the DFT code, 4 runs (123 atoms): 98 to 150 s each on 8 vCPUs (AMD EPYC, Intel Xeon).", "r²SCAN+rVV10 points of a first look at a cluster (first steps chosen on PET-MAD-S v1.6.0, corrected to them), in the DFT code, 8 runs (123 atoms): 93 to 335 s each on 8 vCPUs (AMD EPYC, Intel Xeon).", "r²SCAN+rVV10 points of a first look at a cluster (first steps chosen on PET-OMat-S v1.0.0, corrected to them), in the DFT code, 12 runs (123 atoms): 89 to 306 s each on 8 vCPUs (AMD EPYC, Intel Xeon).", "r²SCAN+rVV10 points that relax a cluster (first steps chosen on PET-OMat-S v1.0.0, corrected to them), in the DFT code, 2 runs (123 atoms): 67 to 71 s each on 8 vCPUs (AMD EPYC).", "r²SCAN+rVV10 points that relax a cluster (first steps chosen on PET-MAD-S v1.6.0, corrected to them), in the DFT code (123 atoms): 249 s on 8 vCPUs (Intel Xeon).", "r²SCAN+rVV10 points that relax a cluster, with the search for lower states (first steps chosen on PET-OMat-S v1.0.0, corrected to them), in the DFT code, 2 runs (123 atoms): 432 to 1,669 s each on 32 vCPUs (AMD EPYC, Intel Xeon).", "r²SCAN+rVV10 points that relax a cluster, with the search for lower states (first steps chosen on PET-MAD-S v1.6.0, corrected to them), in the DFT code, 4 runs (123 atoms): 407 to 724 s each on 32 vCPUs (AMD EPYC).", "r²SCAN+rVV10 points that relax a cluster, with the search for lower states, in the DFT code (123 atoms): 502 s on 32 vCPUs (AMD EPYC).", "search for a cluster's structures at the lone adatom's depth, on the learned potential PET-MAD-S v1.6.0, 2 runs (123 atoms): 99 to 138 s each on 16 vCPUs (AMD EPYC, Intel Xeon).", "search for a cluster's structures at the lone adatom's depth, on the learned potential PET-OMat-S v1.0.0, 2 runs (123 atoms): 95 to 100 s each on 16 vCPUs (AMD EPYC, Intel Xeon).", "r²SCAN+rVV10 points of a first look at a cluster (first steps chosen on PET-MAD-S v1.6.0, corrected to them), in the DFT code, 3 runs (123 atoms): 18 to 44 s each on one H100.", "r²SCAN+rVV10 points of a first look at a cluster (first steps chosen on PET-OMat-S v1.0.0, corrected to them), in the DFT code, 2 runs (123 atoms): 21 s each on one H100.", "r²SCAN+rVV10 points that relax a cluster (first steps chosen on PET-MAD-S v1.6.0, corrected to them), in the DFT code (123 atoms): 16 s on one H100.", "RPBE points that relax a cluster, with the search for lower states (first steps chosen on PET-MAD-S v1.6.0, corrected to them), in the DFT code (123 atoms): 231 s on 32 vCPUs (AMD EPYC).", "PBEsol points that relax a cluster, with the search for lower states (first steps chosen on PET-MAD-S v1.6.0, corrected to them), in the DFT code (123 atoms): 722 s on 32 vCPUs (Intel Xeon).", "r²SCAN+rVV10 single points of a cluster lifted off its slab, with the search for lower states, in the DFT code, 2 runs (3 atoms): 93 to 376 s each on 8 vCPUs (AMD EPYC, Intel Xeon).", "RPBE points that relax a cluster, with the search for lower states, in the DFT code (123 atoms): 226 s on 32 vCPUs (AMD EPYC).", "PBEsol points that relax a cluster, with the search for lower states, in the DFT code (123 atoms): 266 s on 32 vCPUs (AMD EPYC)."]}